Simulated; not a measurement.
{"formula": "TiNb4Te8", "space_group": "P6_3/mmc", "property": "orbital make-up of the electronic states", "method": {"name": "r²SCAN+rVV10, with Löwdin's projections of the states", "program": "our DFT code", "known_error": "In our tests on 61 crystals, our DFT code and VASP agreed within 0.05 eV on a centre and 1 point on a share nine times in ten, but another choice of orbitals often changes a share by 10 to 60% of itself, and typically moves a centre by 0.1 eV, or by 0.3 for an early metal's d and 0.7 for a metal's p."}, "notes": ["Our DFT code projects the states on free atoms' orbitals, made orthogonal by Löwdin's method, and our own script averages over energy, so counts and shares are approximate.", "A shell's centre is the mean energy of the middle 80% of its filled states, over all its element's atoms, and its marks are the means around their 10% and 90% points. Its count includes its share of the bonds, so a formally empty shell has one too.", "Energies are from the Fermi level, and states are counted down to −17 eV. A shell may have gaps between its marks, so its centre is a mean and needn't be a level. Weight in a distant band can pull a mark far out, and the centre too.", "Densities of states are of both spins, and are converged to about 5%, except beside narrow peaks and in dips. Those at the Fermi level are averaged over about 0.1 eV, so beside a steep edge they take in its tail.", "The rest of the states lies in shells that aren't named, such as most elements' outer s, or in no orbital, as between the atoms. Most metals' empty p shells aren't projected on, so their neighbours' counts and shares take in part of that weight.", "These states are calculated without spin–orbit coupling, which would split Te 5p.", "The remaining notes are on the crystal's structure and ground state.", "r²SCAN+rVV10 can give a metal moments that are too large, or that the real one lacks, and can choose the wrong order."], "caution": "The crystal's structure or ground state is in some doubt; see the notes after the results.", "values": {"filled_shells": {"Ti 3d": {"electrons_per_atom": 2.9, "centre_eV": -1.96, "lower_mark_eV": -5.5, "upper_mark_eV": -0.2}, "Nb 4d": {"electrons_per_atom": 4.4, "centre_eV": -2.26, "lower_mark_eV": -6.7, "upper_mark_eV": -0.4}, "Te 5s": {"electrons_per_atom": 1.7, "centre_eV": -11.56, "lower_mark_eV": -12.5, "upper_mark_eV": -8.6}, "Te 5p": {"electrons_per_atom": 4.2, "centre_eV": -3.26, "lower_mark_eV": -5.2, "upper_mark_eV": -1.4}}, "states_at_the_fermi_level_per_eV_per_atom": 0.35, "mean_states_per_eV_per_atom_in_ranges_from_the_fermi_level": {"−1.5 to 0 eV": 0.62, "−0.3 to 0 eV": 0.51, "0 to 0.3 eV": 0.24, "0 to 1.5 eV": 0.4}, "shares_at_the_fermi_level_percent": {"Nb 4d": 62, "Te 5p": 18, "Ti 3d": 14, "Te 5s": 1, "the rest": 4}, "states_at_the_fermi_level_per_eV_per_atom_of_its_element": {"Ti 3d": 0.65, "Nb 4d": 0.71, "Te 5s": 0.008, "Te 5p": 0.1}}, "structure": {"cell": {"a": 7.45, "c": 13.854}, "sites": [["Ti", "2a", 0, 0, 0], ["Nb", "2b", 0, 0, 0.25], ["Nb", "6h", 0.4897, 0.9794, 0.25], ["Te", "4f", "1/3", "2/3", 0.1133], ["Te", "12k", 0.1689, 0.3378, 0.6227]], "relaxed_in": "r²SCAN+rVV10", "starting_structure": "a guess, made by putting other elements into another crystal's structure, and relaxing or resizing it with learned potentials"}, "ground_state": {"method": "r²SCAN+rVV10", "program": "our DFT code", "energy_above_hull_meV_per_atom": 0, "magnetic_order": "antiferromagnetic", "kind_of_order_is_decided_in_this_method": false}, "notes_on_the_results": {"notes": ["Within 1.5 eV of the Fermi level the density of states, per eV and atom and averaged over about 0.1 eV, is highest (1.11) at −0.60 eV. It stays above half of that from −0.78 to −0.23 eV. Within 1.5 eV of the Fermi level it is lowest (0.072) at +0.60 eV.", "The remaining notes are on the crystal's structure and ground state.", "The magnetic order is undecided, since the lowest states are too close to rank with confidence.", "A distortion to a lower symmetry shifts atoms by up to 0.02 Å, which is averaged out in the structure that is given."]}, "run_times": {"this_property": ["Our DFT code, r²SCAN+rVV10 single point with density of states (52 atoms, 45 k-points, 225-point k-mesh for the density of states, spin-polarised): 11 min on 16 vCPUs (Intel Xeon)."]}}